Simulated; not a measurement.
{"subject": "Diffusion of O along the Σ13 (431)[-111] symmetric tilt boundary of Mo (bcc)", "series": ["Solutes and the host's own atoms diffusing along the Σ13 (431)[-111] symmetric tilt boundary of Mo (bcc), in which the moving element changes", "Diffusion of O along grain boundaries of Mo (bcc), in which the boundary changes", "Diffusion of O along the Σ13 (431)[-111] symmetric tilt boundary of metals, in which the host changes"], "method": "Plane-wave PAW r²SCAN, at a cutoff of 540 eV, with no spin–orbit coupling, zero-point energy, tunnelling or entropy. The periodic cell has 160 sites and one defect, 10.3 Å from its images. Its size is fixed, as are the atoms at its second boundary, 12.6 Å away. The perfect crystal's cell has 128 sites, and meshes that are about as dense. A learned potential proposed the defect's forms and the hops between them, some of several atoms at once, within about 4.5 Å of the boundary. An optimiser of ours then relaxed on r²SCAN's forces the forms that might be lowest, and the forms and saddles of the lowest routes, aiming at 0.03 eV/Å, on 4 k-points and with a Gaussian smearing of 0.25 eV. Those runs had no spin. Hops in which atoms pass from site to site in a ring round the cell were left out. Each relaxed hop was traced from end to end, in steps that move no atom by more than about 1 Å, so a short one may have no points but its ends and its top. No frequencies were calculated. Each energy is a single point on 24 k-points, with a search for lower electronic states, extrapolated from a smearing of 0.15 eV. There the program solves a few k-points and interpolates to the rest, and the search's trials take a coarser mesh. The other methods are such single points on r²SCAN's deciding structures, on 24 k-points, scaled to their own volume of Mo: PBEsol (510 eV, lengths × 0.9932) and RPBE (510 eV, lengths × 1.008). Lengths, charges and moments are r²SCAN's. A route is a chain of hops that carries O on without end, at least partly along the named direction, and its migration barrier is its highest point over that defect's lowest form. Each activation energy counts from the lowest state in its own cell, so where the boundary binds the mover it can have a higher one than the crystal and still carry more. An activation energy adds the cost of forming that defect from the lowest state of O in the same cell, with the host's atoms taken from or given to the perfect crystal. O was made to travel only as an interstitial.", "known_errors": "In random cases without a gap, a second search, twice as hard and on another potential, changed the easiest direction's value by 0.03 eV on average (2% of the mean value), and by over 0.1 eV in 4 of 32, and the other direction's by 0.02 eV on average (1% of the mean value), and by over 0.1 eV in 3 of 32. In tests, mostly of metals' grain boundaries, a new search in a cell of about twice the area changed the easiest direction's value by 0.15 eV on average (8% of the mean value), and by over 0.1 eV in 7 of 12, and the other direction's by 0.13 eV on average (6% of the mean value), and by over 0.1 eV in 3 of 11. One ordered boundary or interface at 0 K isn't a real one, which is more disordered and has many routes.", "lab_check": "This sort missed its lab check, of activation energies in metals. Differences between guests in one metal were off by 0.41 eV, or 148% of their measured size. Differences between metals' self-diffusion were off by 0.50 eV, or 54% of their measured size. Most guests' measurements are of the triple product, which includes segregation, and were compared with the route's top over the guest in the perfect crystal. The median of three of our higher-energy boundaries stood for a polycrystal. Each was taken in its easiest direction, though a real polycrystal needs the harder ones too.", "clean_boundary": {"method": "r²SCAN", "crystal": "bcc", "sigma": 13, "disorientation_deg": 27.8, "energy_J_m2": 1.931, "excess_volume_A": 0.25, "work_of_separation_J_m2": 4.53, "roomiest_hole_radius_A": 2.06, "roomiest_hole_radius_in_the_bulk_A": 1.76, "repeat_in_coincidence_cells": 1, "found_by": "A search of 2,399 trials on interatomic potentials, ranked by the learned PET-MAD, varied the grains' slide, the boundary's number of atoms and its repeat, at the crystal's composition. r²SCAN relaxed the lowest candidates, and this is the lowest of those that ended soundly, or the simplest that ties with it."}, "doubts": ["Some of these results are doubtful; see the notes after them."], "in_the_perfect_crystal": [{"defect": "O on a site", "searched": {"PET-MAD": {"starts": 5, "forms": 1}, "r²SCAN": {"forms": 1}}, "forms": [{"form": "A", "O": {"neighbours_A": {"Mo": [2.03, 2.18, 2.19, 2.19, 2.19]}, "next_atom_beyond_those_A": 3.43, "Voronoi_volume_A3": 13.4, "from_the_nearest_Mo_site_A": 1.3, "Bader_charge_e": -1.2}, "over_the_lowest_form_eV": {"r²SCAN": 0.0}}], "lowest_form_over_the_lowest_state_of_O_here_eV": {"r²SCAN": 0.33, "PBEsol": 0.28, "RPBE": 0.25}}, {"defect": "O as an interstitial", "searched": {"PET-MAD": {"starts": 22, "forms": 2, "paths": 24}, "r²SCAN": {"forms": 1, "paths": 1, "further_tops_looked_at": 3}}, "forms": [{"form": "A", "O": {"neighbours_A": {"Mo": [1.93, 1.93, 2.19, 2.22, 2.27, 2.31]}, "next_atom_beyond_those_A": 3.49, "Voronoi_volume_A3": 9.8, "Bader_charge_e": -1.29}, "over_the_lowest_form_eV": {"r²SCAN": 0.02}}], "lowest_form_over_the_lowest_state_of_O_here_eV": {"r²SCAN": 0.0, "PBEsol": 0.0, "RPBE": 0.0}, "main_hops": [{"hop": 1, "between_forms": ["A", "A"], "atoms_that_move_A": [["O", 1.63]], "O_at_the_top": {"neighbours_A": {"Mo": [1.95, 1.96, 1.97, 1.97]}, "next_atom_beyond_those_A": 2.86, "Voronoi_volume_A3": 10.2, "Bader_charge_e": -1.24}, "top_over_its_two_ends_eV": {"r²SCAN": [-0.02, -0.02]}, "top_over_the_lowest_form_eV": {"r²SCAN": 0.0}}], "lowest_route_in_any_direction": {"hops_in_a_repeat": 2, "repeat_A": 3.15, "highest_hop": 1, "migration_barrier_eV": {"r²SCAN": 0.02, "PBEsol": 0.07, "RPBE": 0.1}}}], "at_the_boundary": [{"defect": "O on a site", "searched": {"PET-MAD": {"starts": 23, "forms": 8}, "r²SCAN": {"forms": 2}}, "forms": [{"form": "A", "O": {"height_A": 0.63, "neighbours_A": {"Mo": [2.08, 2.09, 2.12, 2.21, 2.24]}, "next_atom_beyond_those_A": 3.4, "Voronoi_volume_A3": 12.9, "from_the_nearest_Mo_site_A": 1.44, "Bader_charge_e": -1.23}, "over_the_lowest_form_eV": {"r²SCAN": 0.0}}], "lowest_form_over_the_lowest_state_of_O_here_eV": {"r²SCAN": 0.61, "PBEsol": 0.59, "RPBE": 0.54}}, {"defect": "O as an interstitial", "searched": {"PET-MAD": {"starts": 107, "forms": 27, "paths": 174}, "r²SCAN": {"forms": 7, "paths": 7, "further_tops_looked_at": 1}}, "forms": [{"form": "A", "O": {"height_A": 0.77, "neighbours_A": {"Mo": [2.06, 2.09, 2.09, 2.14, 2.14]}, "next_atom_beyond_those_A": 3.07, "Voronoi_volume_A3": 11.7, "Bader_charge_e": -1.24}, "over_the_lowest_form_eV": {"r²SCAN": 0.0}}, {"form": "B", "O": {"height_A": 0.51, "neighbours_A": {"Mo": [2.06, 2.14, 2.17, 2.17, 2.31]}, "next_atom_beyond_those_A": 2.7, "Voronoi_volume_A3": 11.5, "Bader_charge_e": -1.24}, "over_the_lowest_form_eV": {"r²SCAN": 0.1}}, {"form": "C", "O": {"height_A": 0.09, "neighbours_A": {"Mo": [2.05, 2.06, 2.09, 2.2, 2.2]}, "next_atom_beyond_those_A": 2.96, "Voronoi_volume_A3": 11.4, "Bader_charge_e": -1.24}, "over_the_lowest_form_eV": {"r²SCAN": 0.54}}, {"form": "D", "O": {"height_A": 1.23, "neighbours_A": {"Mo": [2.04, 2.06, 2.13, 2.19, 2.22]}, "next_atom_beyond_those_A": 2.78, "Voronoi_volume_A3": 11.2, "Bader_charge_e": -1.24}, "over_the_lowest_form_eV": {"r²SCAN": 0.56}}, {"form": "E", "O": {"height_A": 1.78, "neighbours_A": {"Mo": [2.06, 2.07, 2.18, 2.25, 2.25, 2.31]}, "next_atom_beyond_those_A": 3.4, "Voronoi_volume_A3": 10.9, "Bader_charge_e": -1.27}, "host_atoms_well_off_their_sites": 1, "over_the_lowest_form_eV": {"r²SCAN": 0.61}}, {"form": "F", "O": {"height_A": 0.68, "neighbours_A": {"Mo": [1.98, 1.99, 2.06, 2.09, 2.2]}, "next_atom_beyond_those_A": 3.08, "Voronoi_volume_A3": 10.8, "Bader_charge_e": -1.26}, "over_the_lowest_form_eV": {"r²SCAN": 0.94}}], "lowest_form_over_the_lowest_state_of_O_here_eV": {"r²SCAN": 0.0, "PBEsol": 0.0, "RPBE": 0.0}, "main_hops": [{"hop": 1, "between_forms": ["B", "A"], "atoms_that_move_A": [["O", 1.31]], "O_at_the_top": {"height_A": 0.58, "neighbours_A": {"Mo": [2.04, 2.08, 2.11, 2.16]}, "next_atom_beyond_those_A": 2.71, "Voronoi_volume_A3": 12.1, "Bader_charge_e": -1.22}, "top_over_its_two_ends_eV": {"r²SCAN": [0.35, 0.45]}, "top_over_the_lowest_form_eV": {"r²SCAN": 0.45}}, {"hop": 2, "between_forms": ["C", "B"], "atoms_that_move_A": [["O", 1.28]], "O_at_the_top": {"height_A": 0.02, "neighbours_A": {"Mo": [2.06, 2.07, 2.07, 2.1]}, "next_atom_beyond_those_A": 2.6, "Voronoi_volume_A3": 11.8, "Bader_charge_e": -1.22}, "top_over_its_two_ends_eV": {"r²SCAN": [0.08, 0.53]}, "top_over_the_lowest_form_eV": {"r²SCAN": 0.62}}, {"hop": 3, "between_forms": ["A", "C"], "atoms_that_move_A": [["O", 1.51]], "O_at_the_top": {"height_A": 0.16, "neighbours_A": {"Mo": [2.03, 2.05, 2.05, 2.12]}, "next_atom_beyond_those_A": 2.75, "Voronoi_volume_A3": 11.8, "Bader_charge_e": -1.23}, "top_over_its_two_ends_eV": {"r²SCAN": [0.83, 0.29]}, "top_over_the_lowest_form_eV": {"r²SCAN": 0.83}}, {"hop": 4, "between_forms": ["C", "E"], "atoms_that_move_A": [["O", 2.01], ["Mo", 0.89]], "O_at_the_top": {"height_A": 1.1, "neighbours_A": {"Mo": [1.99, 2.01, 2.04, 2.07]}, "next_atom_beyond_those_A": 2.67, "Voronoi_volume_A3": 11.6, "Bader_charge_e": -1.24}, "top_over_its_two_ends_eV": {"r²SCAN": [0.52, 0.46]}, "top_over_the_lowest_form_eV": {"r²SCAN": 1.06}}, {"hop": 5, "between_forms": ["D", "F"], "atoms_that_move_A": [["O", 1.46]], "O_at_the_top": {"height_A": 1.01, "neighbours_A": {"Mo": [2.03, 2.03, 2.04, 2.13]}, "next_atom_beyond_those_A": 2.53, "Voronoi_volume_A3": 11.0, "Bader_charge_e": -1.25}, "top_over_its_two_ends_eV": {"r²SCAN": [0.63, 0.25]}, "top_over_the_lowest_form_eV": {"r²SCAN": 1.19}}, {"hop": 6, "between_forms": ["A", "F"], "atoms_that_move_A": [["O", 1.93]], "O_at_the_top": {"height_A": 0.53, "neighbours_A": {"Mo": [1.94, 1.95, 2.07, 2.12]}, "next_atom_beyond_those_A": 2.6, "Voronoi_volume_A3": 11.3, "Bader_charge_e": -1.26}, "top_over_its_two_ends_eV": {"r²SCAN": [1.37, 0.43]}, "top_over_the_lowest_form_eV": {"r²SCAN": 1.37}}], "lowest_route_along_[-111]": {"hops_in_a_repeat": 3, "repeat_A": {"[-111]": 2.73, "[2-57]": 0.0}, "highest_hop": 3, "migration_barrier_eV": {"r²SCAN": 0.83, "PBEsol": 0.81, "RPBE": 0.72}}, "lowest_route_along_[2-57]": {"hops_in_a_repeat": 10, "repeat_A": {"[-111]": 4.55, "[2-57]": 9.28}, "highest_hop": 6, "migration_barrier_eV": {"r²SCAN": 1.37, "PBEsol": 1.47, "RPBE": 1.26}}}], "result": {"in the perfect crystal": {"carried_in_r²SCAN_by": "O as an interstitial", "activation_energy_eV": {"r²SCAN": 0.02, "PBEsol": 0.07, "RPBE": 0.1}}, "along [-111]": {"carried_in_r²SCAN_by": "O as an interstitial", "activation_energy_eV": {"r²SCAN": 0.83, "PBEsol": 0.81, "RPBE": 0.72}}, "along [2-57]": {"carried_in_r²SCAN_by": "O as an interstitial", "activation_energy_eV": {"r²SCAN": 1.37, "PBEsol": 1.47, "RPBE": 1.26}}, "segregation_energy_eV_negative_if_bound": {"r²SCAN": -2.27, "PBEsol": -2.21, "RPBE": -2.06}, "easiest_top_over_the_lowest_state_in_the_perfect_crystal_eV": {"r²SCAN": -1.44, "PBEsol": -1.41, "RPBE": -1.34}, "easiest_direction_less_the_perfect_crystal_eV": {"r²SCAN": 0.81, "PBEsol": 0.74, "RPBE": 0.62}, "agreement": "The methods agree on the sign. In r²SCAN, PBEsol and RPBE the activation energy is higher along the boundary. They span 0.19 eV, or 23% of the largest.", "with_the_segregation_energy_counted": {"about": "That difference plus the segregation energy is the change in the activation energy of the flux of O, while it's dilute and in equilibrium with the perfect crystal. A strongly bound one soon fills its sites, and then gains less.", "easiest_direction_less_the_perfect_crystal_eV": {"r²SCAN": -1.47, "PBEsol": -1.48, "RPBE": -1.44}, "agreement": "The methods agree on the sign. In r²SCAN, PBEsol and RPBE that flux has a lower activation energy along the boundary. They span 0.04 eV, or 3% of the largest."}, "log10_rates": {"about": "The common logarithm of (kT/h) exp(−E/kT), per second, with that activation energy as E. The prefactor is assumed, and entropies and correlation are left out, so it may be off by a few powers of ten.", "at_100_C": {"easiest direction": {"r²SCAN": 1.7, "PBEsol": 2.0, "RPBE": 3.2, "spread": 1.5}, "perfect crystal": {"r²SCAN": 12.6, "PBEsol": 11.9, "RPBE": 11.5, "spread": 1.1}}, "at_400_C": {"easiest direction": {"r²SCAN": 6.9, "PBEsol": 7.1, "RPBE": 7.8, "spread": 0.9}, "perfect crystal": {"r²SCAN": 13.0, "PBEsol": 12.6, "RPBE": 12.4, "spread": 0.6}}}}, "structures": {"of": "O as an interstitial, at the boundary, relaxed in r²SCAN", "cell_A": [[10.9146, 0.0, 0.0], [-4.5478, 9.2756, 0.0], [0.0, 0.0, 25.2111]], "boundary_at_z_A": 12.61, "symbols": "Mo Mo Mo Mo Mo Mo Mo Mo Mo Mo Mo Mo Mo Mo Mo Mo Mo Mo Mo Mo Mo Mo Mo Mo Mo Mo Mo Mo Mo Mo Mo Mo Mo Mo Mo Mo Mo Mo Mo Mo Mo Mo Mo Mo Mo Mo Mo Mo Mo Mo Mo Mo Mo Mo Mo Mo Mo Mo Mo Mo Mo Mo Mo Mo Mo Mo Mo Mo Mo Mo Mo Mo Mo Mo Mo Mo Mo Mo Mo Mo Mo Mo Mo Mo Mo Mo Mo Mo Mo Mo Mo Mo Mo Mo Mo Mo Mo Mo Mo Mo Mo Mo Mo Mo Mo Mo Mo Mo Mo Mo Mo Mo Mo Mo Mo Mo Mo Mo Mo Mo Mo Mo Mo Mo Mo Mo Mo Mo Mo Mo Mo Mo Mo Mo Mo Mo Mo Mo Mo Mo Mo Mo Mo Mo Mo Mo Mo Mo Mo Mo Mo Mo Mo Mo Mo Mo Mo Mo Mo Mo O", "lowest_form_A": [[1.45, 1.66, 0.62], [0.68, 4.21, 0.9], [2.59, 6.84, 1.72], [2.14, 2.2, 23.5], [1.14, 8.85, 24.31], [1.9, 6.3, 24.59], [4.18, 1.66, 0.62], [3.41, 4.21, 0.9], [5.32, 6.84, 1.72], [4.87, 2.2, 23.5], [3.86, 8.85, 24.31], [4.63, 6.3, 24.59], [6.9, 1.66, 0.62], [6.14, 4.21, 0.9], [8.05, 6.84, 1.72], [7.6, 2.2, 23.5], [6.59, 8.85, 24.31], [7.36, 6.3, 24.59], [9.63, 1.66, 0.62], [8.87, 4.21, 0.9], [10.78, 6.84, 1.72], [10.32, 2.2, 23.5], [9.32, 8.85, 24.31], [10.09, 6.3, 24.59], [1.56, 9.24, 2.33], [2.46, 2.52, 2.94], [1.61, 4.98, 3.45], [3.4, 7.49, 4.15], [1.58, 0.72, 4.77], [0.66, 3.23, 5.37], [2.51, 5.71, 5.96], [1.57, 8.23, 6.62], [2.5, 1.44, 7.22], [1.59, 3.93, 7.82], [0.67, 6.44, 8.41], [2.48, 8.95, 9.14], [0.71, 2.13, 9.67], [2.54, 4.67, 10.26], [1.4, 7.2, 10.78], [2.5, 0.44, 11.72], [1.73, 2.96, 12.0], [2.12, 7.52, 13.25], [2.95, 4.96, 13.67], [1.03, 2.4, 14.34], [2.06, -0.0, 14.94], [1.15, 6.73, 15.57], [2.01, 4.25, 16.11], [0.21, 1.76, 16.78], [2.04, 8.54, 17.39], [2.96, 6.04, 18.0], [1.11, 3.55, 18.59], [2.05, 1.04, 19.25], [1.11, 7.84, 19.84], [2.03, 5.33, 20.45], [2.95, 2.83, 21.06], [1.15, 0.33, 21.76], [2.92, 7.15, 22.27], [1.11, 4.6, 22.89], [4.29, 9.25, 2.32], [5.19, 2.52, 2.94], [4.34, 4.98, 3.45], [6.13, 7.49, 4.15], [4.31, 0.72, 4.77], [3.39, 3.22, 5.37], [5.24, 5.71, 5.96], [4.3, 8.22, 6.63], [5.24, 1.44, 7.22], [4.32, 3.94, 7.82], [3.41, 6.45, 8.42], [5.21, 8.95, 9.14], [3.44, 2.14, 9.67], [5.31, 4.65, 10.24], [4.27, 7.09, 10.89], [5.23, 0.44, 11.73], [4.47, 3.0, 11.99], [4.95, 7.62, 13.25], [5.68, 5.04, 13.53], [3.76, 2.4, 14.33], [4.79, -0.01, 14.93], [3.89, 6.72, 15.56], [4.76, 4.26, 16.1], [2.94, 1.76, 16.78], [4.76, 8.54, 17.39], [5.69, 6.04, 18.0], [3.85, 3.55, 18.59], [4.78, 1.04, 19.25], [3.84, 7.84, 19.84], [4.76, 5.33, 20.45], [5.68, 2.83, 21.06], [3.88, 0.33, 21.76], [5.64, 7.15, 22.27], [3.84, 4.6, 22.89], [7.02, 9.25, 2.32], [7.92, 2.52, 2.94], [7.06, 4.98, 3.45], [8.86, 7.49, 4.15], [7.04, 0.72, 4.77], [6.12, 3.22, 5.37], [7.96, 5.71, 5.96], [7.03, 8.22, 6.63], [7.97, 1.44, 7.22], [7.06, 3.94, 7.82], [6.14, 6.45, 8.43], [7.93, 8.96, 9.14], [6.17, 2.12, 9.66], [7.99, 4.68, 10.28], [6.94, 7.09, 10.88], [7.96, 0.44, 11.73], [7.2, 2.98, 11.99], [7.64, 7.6, 13.22], [8.38, 5.04, 13.52], [6.49, 2.41, 14.32], [7.49, -0.01, 14.92], [6.61, 6.73, 15.57], [7.47, 4.27, 16.08], [5.68, 1.76, 16.77], [7.49, 8.54, 17.4], [8.42, 6.04, 18.0], [6.57, 3.55, 18.59], [7.5, 1.04, 19.25], [6.57, 7.84, 19.84], [7.49, 5.33, 20.45], [8.41, 2.83, 21.06], [6.61, 0.33, 21.76], [8.37, 7.15, 22.27], [6.57, 4.6, 22.89], [9.75, 9.25, 2.33], [10.65, 2.52, 2.94], [9.79, 4.98, 3.45], [11.59, 7.49, 4.15], [9.77, 0.72, 4.77], [8.85, 3.22, 5.37], [10.69, 5.71, 5.96], [9.75, 8.23, 6.62], [10.7, 1.44, 7.22], [9.78, 3.94, 7.83], [8.86, 6.45, 8.43], [10.63, 8.98, 9.11], [8.9, 2.13, 9.66], [10.71, 4.68, 10.27], [9.67, 7.11, 10.86], [10.68, 0.43, 11.7], [9.92, 2.98, 12.0], [10.37, 7.56, 13.22], [11.07, 4.96, 13.62], [9.21, 2.39, 14.33], [10.24, 0.0, 14.95], [9.33, 6.74, 15.57], [10.19, 4.27, 16.08], [8.4, 1.76, 16.77], [10.22, 8.54, 17.39], [11.14, 6.04, 18.0], [9.3, 3.55, 18.58], [10.23, 1.04, 19.25], [9.3, 7.84, 19.84], [10.22, 5.34, 20.45], [11.13, 2.83, 21.06], [9.34, 0.33, 21.76], [11.1, 7.15, 22.27], [9.3, 4.6, 22.89], [2.73, 6.04, 11.84]], "top_of_the_easiest_route_A": [[1.45, 1.66, 0.62], [0.68, 4.21, 0.9], [2.59, 6.84, 1.72], [2.14, 2.2, 23.5], [1.14, 8.85, 24.31], [1.9, 6.3, 24.59], [4.18, 1.66, 0.62], [3.41, 4.21, 0.9], [5.32, 6.84, 1.72], [4.87, 2.2, 23.5], [3.86, 8.85, 24.31], [4.63, 6.3, 24.59], [6.9, 1.66, 0.62], [6.14, 4.21, 0.9], [8.05, 6.84, 1.72], [7.6, 2.2, 23.5], [6.59, 8.85, 24.31], [7.36, 6.3, 24.59], [9.63, 1.66, 0.62], [8.87, 4.21, 0.9], [10.78, 6.84, 1.72], [10.32, 2.2, 23.5], [9.32, 8.85, 24.31], [10.09, 6.3, 24.59], [1.56, 9.24, 2.32], [2.47, 2.52, 2.94], [1.61, 4.98, 3.45], [3.41, 7.49, 4.15], [1.59, 0.72, 4.77], [0.66, 3.22, 5.37], [2.52, 5.71, 5.95], [1.58, 8.23, 6.62], [2.52, 1.44, 7.22], [1.61, 3.94, 7.84], [0.68, 6.45, 8.42], [2.48, 8.96, 9.13], [0.72, 2.14, 9.67], [2.54, 4.68, 10.23], [1.45, 7.14, 10.82], [2.5, 0.43, 11.71], [1.74, 2.98, 11.99], [2.12, 7.58, 13.24], [2.82, 4.84, 13.68], [1.0, 2.37, 14.33], [2.04, -0.0, 14.95], [1.14, 6.73, 15.57], [1.98, 4.24, 16.12], [0.2, 1.76, 16.79], [2.03, 8.54, 17.39], [2.94, 6.04, 18.01], [1.1, 3.55, 18.6], [2.04, 1.04, 19.26], [1.1, 7.84, 19.85], [2.03, 5.34, 20.45], [2.94, 2.83, 21.06], [1.14, 0.33, 21.76], [2.91, 7.15, 22.27], [1.11, 4.6, 22.89], [4.3, 9.25, 2.32], [5.2, 2.52, 2.94], [4.34, 4.98, 3.45], [6.14, 7.49, 4.15], [4.31, 0.72, 4.77], [3.39, 3.22, 5.37], [5.25, 5.71, 5.95], [4.31, 8.23, 6.61], [5.25, 1.44, 7.22], [4.34, 3.93, 7.81], [3.41, 6.45, 8.4], [5.23, 8.97, 9.1], [3.44, 2.13, 9.67], [5.28, 4.66, 10.22], [4.28, 7.13, 10.74], [5.22, 0.46, 11.74], [4.47, 3.0, 11.99], [4.98, 7.62, 13.21], [5.7, 5.01, 13.6], [3.75, 2.39, 14.33], [4.77, 0.0, 14.95], [3.87, 6.73, 15.6], [4.73, 4.26, 16.1], [2.93, 1.76, 16.79], [4.75, 8.54, 17.4], [5.68, 6.04, 18.0], [3.84, 3.55, 18.6], [4.77, 1.05, 19.25], [3.83, 7.84, 19.85], [4.76, 5.33, 20.45], [5.67, 2.83, 21.06], [3.88, 0.33, 21.76], [5.64, 7.15, 22.27], [3.84, 4.6, 22.89], [7.02, 9.24, 2.32], [7.92, 2.52, 2.94], [7.07, 4.98, 3.45], [8.87, 7.49, 4.15], [7.04, 0.72, 4.76], [6.12, 3.22, 5.36], [7.98, 5.71, 5.96], [7.04, 8.22, 6.62], [7.98, 1.44, 7.22], [7.06, 3.94, 7.82], [6.15, 6.45, 8.41], [7.94, 8.95, 9.15], [6.18, 2.13, 9.66], [8.0, 4.68, 10.26], [6.95, 7.09, 10.86], [7.95, 0.46, 11.72], [7.19, 2.98, 11.99], [7.63, 7.59, 13.23], [8.35, 5.03, 13.54], [6.48, 2.4, 14.32], [7.51, -0.02, 14.91], [6.59, 6.74, 15.57], [7.46, 4.27, 16.09], [5.67, 1.76, 16.77], [7.48, 8.54, 17.4], [8.41, 6.04, 18.0], [6.56, 3.55, 18.59], [7.5, 1.04, 19.25], [6.56, 7.84, 19.85], [7.48, 5.33, 20.45], [8.4, 2.83, 21.06], [6.6, 0.33, 21.76], [8.37, 7.15, 22.28], [6.56, 4.6, 22.89], [9.75, 9.25, 2.33], [10.65, 2.52, 2.94], [9.8, 4.98, 3.45], [11.59, 7.49, 4.15], [9.77, 0.72, 4.76], [8.85, 3.22, 5.37], [10.7, 5.7, 5.96], [9.77, 8.22, 6.63], [10.71, 1.44, 7.22], [9.79, 3.94, 7.82], [8.88, 6.44, 8.43], [10.67, 8.96, 9.14], [8.91, 2.14, 9.66], [10.72, 4.68, 10.27], [9.68, 7.09, 10.88], [10.67, 0.42, 11.72], [9.91, 2.99, 12.0], [10.34, 7.59, 13.23], [11.08, 5.01, 13.56], [9.2, 2.41, 14.32], [10.23, 0.0, 14.95], [9.33, 6.73, 15.57], [10.18, 4.27, 16.08], [8.39, 1.77, 16.78], [10.21, 8.54, 17.4], [11.13, 6.04, 18.0], [9.29, 3.55, 18.59], [10.22, 1.04, 19.26], [9.29, 7.84, 19.85], [10.21, 5.34, 20.45], [11.13, 2.83, 21.06], [9.33, 0.33, 21.76], [11.1, 7.15, 22.27], [9.29, 4.6, 22.89], [3.5, 6.3, 12.44]]}, "notes_on_the_results": {"doubts": ["For O as an interstitial, in the perfect crystal: its path is nearly flat, and in r²SCAN, PBEsol and RPBE the point that the search took for its top lies under its lowest form, so the energies count from that point, and the barrier is the size of their difference."]}, "run_times": ["search for forms and paths on the learned potential PET-MAD, 10 runs (128 to 161 atoms): 2 to 793 s each on 8 vCPUs (AMD EPYC, Intel Xeon).", "search for forms and paths on the learned potential PET-MAD (161 atoms): 1,400 s on 16 vCPUs (AMD EPYC).", "r²SCAN relaxations of forms, paths and saddles in the DFT code, 16 runs (160 to 161 atoms): 665 to 5,112 s each on 16 vCPUs (AMD EPYC, Intel Xeon).", "r²SCAN single point, with a search for lower electronic states, in the DFT code, 16 runs (128 to 161 atoms): 33 to 66 s each on one H100.", "PBEsol stresses of the perfect crystal, for its lattice, in the DFT code (1 atoms): 5 s on 16 vCPUs (AMD EPYC).", "PBEsol single point, with a search for lower electronic states, in the DFT code, 6 runs (129 to 161 atoms): 30 to 43 s each on one H100.", "RPBE stresses of the perfect crystal, for its lattice, in the DFT code (1 atoms): 4 s on 16 vCPUs (AMD EPYC).", "RPBE single point, with a search for lower electronic states, in the DFT code, 5 runs (129 to 161 atoms): 20 to 37 s each on one H100.", "r²SCAN single point, with a search for lower electronic states, in the DFT code, 2 runs (128 to 160 atoms): 411 to 1,542 s each on 16 vCPUs (AMD EPYC, Intel Xeon).", "PBEsol single point, with a search for lower electronic states, in the DFT code, 3 runs (128 to 160 atoms): 219 to 1,259 s each on 16 vCPUs (AMD EPYC, Intel Xeon, Intel Xeon 6975P-C).", "RPBE single point, with a search for lower electronic states, in the DFT code, 4 runs (128 to 160 atoms): 174 to 1,003 s each on 16 vCPUs (AMD EPYC, Intel Xeon).", "r²SCAN relaxations of forms, paths and saddles in the DFT code, 4 runs (128 to 129 atoms): 801 to 2,592 s each on 8 vCPUs (AMD EPYC 9755, Intel Xeon)."]}